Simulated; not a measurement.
{"material": "R-3 CaPtF₆(01-12) on P-3m1 Ba₃MgNb₂O₉(0001)", "family": "junctions of semiconductors and insulators", "design": {"substrate": "Ba3MgNb2O9", "film": "CaPtF6", "fit": 1}, "method": "One abrupt interface between two stoichiometric slabs in vacuum, at 0 K, with the film strained to the substrate. Indices are on the axes of each space group's standard setting. Each crystal was relaxed beforehand in r²SCAN+rVV10 in VASP. The learned potential PET-MAD ranked its faces and endings, and with D3 chose the arrangement, and but for magnetic metals and some other magnets set the film's thinning and inner displacements and each slab's far face, which DFT holds as they are. r²SCAN+rVV10 in our DFT code (PAW, 480 eV, dipole correction) relaxed up to 6 Å on each side of the interface, and the same atoms of each slab alone, for up to three pairs of endings. The values are those of the pair with the highest work of separation less the cost of its two cuts, which is the potential's less what the bare slabs gain in DFT. Band edges are those of the unstrained bulk crystals in HSE06, plus any spin–orbit shift from r²SCAN in VASP, lined up by the atoms' potentials in each slab's middle, and followed to the interface along any field there.", "check_against_measurements": {"summary": "The valence offsets were compared with published measurements on 103 pairs, whatever face was measured, and the conduction offsets on 40, many of them derived from measured gaps. They were 0.91 and 0.93 eV off (root mean square). Half of the valence offsets were within 0.38 eV, but 19 missed by over 1 eV, and the worst by 3.9 eV. Sorted afterwards, those with a face that is said to be made neutral by a partly filled plane, or with a warning of a field, did no better than predicting no change, and those with a gap of over 6 eV were about 1.2 eV off. The work and the dipole are unchecked. About a fifth of the library was added after this comparison: most of its magnets, ordered alloys and semimetals, every crystal of over 24 atoms, and those with Pr, Nd or a noble gas.", "properties": {"valence offset": {"bar": "missed, with a mean error in a change of 0.92 eV, against a bar of 0.35 and 1.76 for predicting no change", "least_change_taken_as_resolved": "0.95 eV"}, "conduction offset": {"bar": "missed, with a mean error in a change of 0.70 eV, against a bar of 0.35 and 1.42 for predicting no change", "least_change_taken_as_resolved": "0.95 eV"}}}, "known_limit": "Our DFT code often warns that a k-mesh, which is shifted off Γ, lacks the crystal's symmetry. For 107 bulk crystals with that warning, the HSE06 gaps were within 0.1 eV of VASP's. Its effect on the slabs is untested.", "warnings": ["Nothing tests how far the two crystals would react in time, or whether this interface could be grown. Other faces, endings or oxygen contents can give very different values."], "caution": "Some of these results are doubtful; see the notes after them.", "substrate": {"formula": "Ba3MgNb2O9", "space_group": "P-3m1", "lattice_lengths_A": [5.762, 5.762, 7.072], "face": "(0001)", "cells_in_the_ending": 2, "outer_planes_before_relaxing": "Mg, Ba₂O₆ at 1.2 Å, Nb₂ at 2.3 Å", "on_the_relaxed_bare_face": "each element's outermost atom lies at a depth of 0.0 Å for Mg, 0.6 Å for O, 0.7 Å for Ba and 1.7 Å for Nb", "hse06_gap_eV": 4.26, "r2scan_rvv10_gap_without_spin_orbit_coupling_eV": 3.29, "spin_orbit_coupling_included": true, "bare_ionisation_energy_eV": 4.9, "bare_electron_affinity_eV": 0.65}, "film": {"formula": "CaPtF6", "space_group": "R-3", "lattice_lengths_A": [5.068, 5.068, 14.946], "face": "(01-12)", "cells_in_the_ending": 1, "outer_planes_before_relaxing": "F, F₂ at 1.1 Å, CaPt at 1.7 Å, F₂ at 2.4 Å", "on_the_relaxed_bare_face": "each element's outermost atom lies at a depth of 0.0 Å for F, 1.3 Å for Pt and 1.4 Å for Ca", "note": "The lattice lengths are the unstrained crystal's, and the bare levels the strained film's.", "hse06_gap_eV": 4.65, "r2scan_rvv10_gap_without_spin_orbit_coupling_eV": 3.16, "spin_orbit_coupling_included": true, "bare_ionisation_energy_eV": 8.88, "bare_electron_affinity_eV": 4.23}, "fit": "2 cells of CaPtF₆(01-12) on 2 of Ba₃MgNb₂O₉(0001), with [01-1-1] along [2-1-10], in 57.5 Å² and 170 atoms; the film is strained by −0.3% and −1.5% in the plane and +1.3% along its normal", "values": {"valence_offset_eV": -2.64, "conduction_offset_eV": -2.25, "work_of_separation_J_per_m2": 0.67, "shortest_distance_across_A": 2.12, "interface_dipole_eV": 1.34, "alignment": "staggered (type II), with the lower conduction edge in CaPtF₆ and the higher valence edge in Ba₃MgNb₂O₉"}, "standard_errors": {}, "definitions": {"valence_offset_eV": "The film's valence edge less the substrate's.", "conduction_offset_eV": "The film's conduction edge less the substrate's.", "work_of_separation_J_per_m2": "The energy to part the interface into two relaxed slabs, with the film still strained.", "shortest_distance_across_A": "The shortest distance between an atom of the substrate and one of the film.", "interface_dipole_eV": "How far joining raises the film's levels against the substrate's, from where a common vacuum level puts them."}, "search": ["the learned potential PET-MAD, with D3's dispersion, relaxed 32 placings, and has a work of separation of 1.20 J/m² for this one", "Ba₃MgNb₂O₉(0001) is made neutral by a partly filled outer plane, and ends, before relaxing and in 2 cells of its face, in Mg, Ba₂O₆ at 1.2 Å, Nb₂ at 2.3 Å", "CaPtF₆ ends, before relaxing and in one cell of its face, in F, F₂ at 1.1 Å, CaPt at 1.7 Å, F₂ at 2.4 Å"], "other_endings": [], "bonding": "shortest distance across 2.12 Å (F–Mg, the film's atom first); contacts within 1.17 times their covalent radii and 0.7 Å of both atoms' shortest: F–Mg 3.5 per nm² at 2.12–2.15 Å, F–Ba 3.5 per nm² at 2.90–2.99 Å", "structure": {"cell_A": [[-2.881, 4.99, 0.0], [-8.643, -4.99, 0.0], [0.0, 0.0, 53.76]], "symbols": "Mg Ba Ba O O O O O O Nb Nb Ba O O O Ba O O O Nb Nb O O O O O O Ba Ba Mg Mg Ba Ba O O O O O O Nb Nb Ba O O O Ba O O O Nb Nb O O O O O O Ba Ba Mg Mg Ba Ba O O O O O O Nb Nb Ba O O O Ba O O O Nb Nb O O O O O O Ba Ba Mg F F F Ca Pt F F F F F F Ca Pt F F F F F F Ca Pt F F F F F F Ca Pt F F F F F F Ca Pt F F F F F F Ca Pt F F F F F F Ca Pt F F F F F F Ca Pt F F F F F F Ca Pt F F F F F F Ca Pt F F F", "substrate_atoms": 90, "positions_from_the_learned_potential_A": [[-8.64, -4.99, 6.8], [-3.04, 1.57, 7.57], [-5.62, -3.24, 7.47], [-5.78, 1.7, 7.61], [-4.38, 4.12, 7.39], [-4.29, -0.86, 7.61], [-8.65, -3.25, 7.38], [-7.24, -0.86, 7.58], [-10.01, -0.86, 7.39], [-2.91, -1.68, 8.5], [-8.6, -1.64, 8.48], [-11.52, 0.0, 9.97], [-1.48, 2.47, 9.78], [-4.28, 2.51, 9.82], [-2.85, 0.03, 9.81], [-5.77, -0.0, 9.77], [-4.34, -2.5, 9.82], [-7.22, -2.53, 9.78], [-8.68, -0.0, 9.78], [-2.88, 1.66, 11.07], [-5.75, -3.32, 11.08], [-2.88, 3.28, 12.13], [-4.28, 0.85, 12.13], [-1.48, 0.85, 12.13], [-5.76, -1.71, 12.13], [-7.16, -4.14, 12.13], [-7.24, 0.85, 12.13], [-5.76, 3.33, 12.18], [-8.64, -1.66, 12.18], [0.0, 0.0, 13.36], [-5.76, -0.0, 13.36], [-2.88, 1.66, 14.54], [-5.76, -3.33, 14.54], [-5.76, 1.71, 14.58], [-4.36, 4.14, 14.58], [-4.28, -0.85, 14.58], [-8.64, -3.28, 14.58], [-7.24, -0.85, 14.58], [-10.04, -0.85, 14.58], [-5.76, 3.33, 15.62], [-8.64, -1.66, 15.62], [0.0, 0.0, 16.89], [-1.44, 2.49, 16.89], [-4.32, 2.49, 16.89], [-2.88, -0.0, 16.89], [-5.76, -0.0, 16.89], [-7.2, 2.49, 16.89], [-7.2, -2.49, 16.89], [-8.64, -0.0, 16.89], [-2.88, 1.66, 18.16], [-5.76, -3.33, 18.16], [-2.88, 3.28, 19.2], [-4.28, 0.85, 19.2], [-1.48, 0.85, 19.2], [-5.76, -1.71, 19.2], [-7.16, -4.14, 19.2], [-7.24, 0.85, 19.2], [-5.76, 3.33, 19.25], [-8.64, -1.66, 19.25], [0.0, 0.0, 20.43], [-5.76, -0.0, 20.43], [-2.88, 1.66, 21.61], [-5.76, -3.33, 21.61], [-5.76, 1.71, 21.66], [-4.36, 4.14, 21.66], [-4.28, -0.85, 21.66], [-8.64, -3.28, 21.66], [-7.24, -0.85, 21.66], [-10.04, -0.85, 21.66], [-2.89, -1.65, 22.75], [-8.65, -1.66, 22.76], [-11.51, 0.0, 24.04], [-10.1, -2.43, 23.95], [-4.36, 2.49, 23.97], [-2.89, -0.01, 23.91], [-5.77, -0.0, 23.91], [-4.32, -2.45, 23.96], [-7.21, -2.5, 23.98], [-8.58, 0.0, 23.96], [-2.89, 1.66, 25.3], [-5.78, -3.32, 25.33], [-2.95, 3.2, 26.31], [-4.28, 0.69, 26.22], [-1.43, 0.87, 26.08], [-5.88, -1.69, 26.31], [-9.96, 0.75, 26.2], [-7.15, 1.0, 26.3], [-2.76, -1.57, 26.31], [-8.8, -1.75, 26.41], [-5.79, -0.01, 27.22], [-3.58, -2.04, 46.96], [-1.77, -0.38, 45.9], [-4.08, 1.87, 45.95], [-1.96, 1.7, 45.17], [-5.53, 3.0, 45.29], [-4.09, -0.86, 44.64], [-6.41, 1.37, 44.7], [-4.6, 3.02, 43.55], [-2.39, 1.02, 43.13], [-4.95, 0.28, 42.09], [-4.38, -2.46, 42.04], [-5.1, 2.43, 41.42], [-1.49, 1.18, 41.42], [-2.92, 2.34, 40.8], [-2.34, -0.42, 40.73], [-4.98, -1.19, 39.67], [-5.6, 1.73, 39.33], [-3.92, 3.46, 38.27], [-3.34, 0.69, 38.2], [-1.16, 0.61, 37.58], [-4.76, 1.85, 37.58], [-6.19, 3.02, 36.96], [-5.61, 0.25, 36.9], [-3.92, 1.98, 35.83], [-1.66, -0.1, 35.5], [-4.3, -0.86, 34.43], [-6.6, 1.36, 34.37], [-4.45, 1.28, 33.81], [-0.83, 0.01, 33.76], [-2.29, 1.17, 33.15], [-4.59, 3.39, 33.1], [-4.24, -2.26, 32.06], [-5.22, 0.87, 31.16], [-3.25, 2.46, 30.31], [-2.55, -0.26, 30.87], [-0.42, -0.2, 29.88], [-3.83, 0.69, 29.78], [-5.32, 1.55, 28.69], [-4.46, -1.07, 29.07], [-2.36, 0.45, 28.53], [-7.9, -4.54, 46.96], [-6.09, -2.88, 45.9], [-8.41, -0.63, 45.95], [-6.28, -0.8, 45.17], [-9.85, 0.5, 45.29], [-8.41, -3.36, 44.64], [-10.73, -1.12, 44.7], [-8.92, 0.53, 43.55], [-6.71, -1.48, 43.13], [-9.27, -2.21, 42.09], [-0.06, 0.03, 42.04], [-9.42, -0.07, 41.42], [-5.81, -1.31, 41.42], [-7.24, -0.15, 40.8], [-6.66, -2.92, 40.73], [-9.3, -3.69, 39.67], [-9.92, -0.77, 39.33], [-8.24, 0.96, 38.27], [-7.66, -1.81, 38.2], [-5.48, -1.89, 37.58], [-9.08, -0.64, 37.58], [-10.51, 0.52, 36.96], [-9.93, -2.25, 36.9], [-8.25, -0.52, 35.83], [-5.99, -2.59, 35.5], [-8.62, -3.35, 34.43], [-2.28, 3.85, 34.37], [-8.77, -1.22, 33.78], [-5.16, -2.46, 33.78], [-6.6, -1.3, 33.19], [-9.01, 0.95, 33.2], [-11.44, 0.02, 32.0], [-9.13, -2.4, 31.51], [-7.82, -0.06, 31.22], [-6.54, -2.54, 30.55], [-7.27, 1.82, 30.13], [-8.15, -1.58, 30.08], [-9.76, -0.64, 29.46], [-8.56, -3.12, 28.94], [-7.19, -0.48, 28.71]], "relaxed_positions_A": [[-8.64, -4.99, 6.8], [-3.04, 1.57, 7.57], [-5.62, -3.24, 7.47], [-5.78, 1.7, 7.61], [-4.38, 4.12, 7.39], [-4.29, -0.86, 7.61], [-8.65, -3.25, 7.38], [-7.24, -0.86, 7.58], [-10.01, -0.86, 7.39], [-2.91, -1.68, 8.5], [-8.6, -1.64, 8.48], [-11.52, 0.0, 9.97], [-1.48, 2.47, 9.78], [-4.28, 2.51, 9.82], [-2.85, 0.03, 9.81], [-5.77, -0.0, 9.77], [-4.34, -2.5, 9.82], [-7.22, -2.53, 9.78], [-8.68, -0.0, 9.78], [-2.88, 1.66, 11.07], [-5.75, -3.32, 11.08], [-2.88, 3.28, 12.13], [-4.28, 0.85, 12.13], [-1.48, 0.85, 12.13], [-5.76, -1.71, 12.13], [-7.16, -4.14, 12.13], [-7.24, 0.85, 12.13], [-5.76, 3.33, 12.18], [-8.64, -1.66, 12.18], [0.0, 0.0, 13.36], [-5.76, 0.0, 13.36], [-2.88, 1.66, 14.54], [-5.76, -3.33, 14.54], [-5.76, 1.71, 14.58], [-4.36, 4.14, 14.58], [-4.28, -0.85, 14.58], [-8.64, -3.28, 14.58], [-7.24, -0.85, 14.58], [-10.04, -0.85, 14.58], [-5.76, 3.33, 15.62], [-8.64, -1.66, 15.62], [0.0, 0.0, 16.89], [-1.44, 2.49, 16.89], [-4.32, 2.49, 16.89], [-2.88, 0.0, 16.89], [-5.76, 0.0, 16.89], [-7.2, 2.49, 16.89], [-7.2, -2.49, 16.89], [-8.64, 0.0, 16.89], [-2.88, 1.66, 18.16], [-5.76, -3.33, 18.16], [-2.88, 3.28, 19.2], [-4.28, 0.85, 19.2], [-1.48, 0.85, 19.2], [-5.76, -1.71, 19.2], [-7.16, -4.14, 19.2], [-7.24, 0.85, 19.2], [-5.76, 3.33, 19.25], [-8.64, -1.66, 19.25], [0.0, 0.0, 20.43], [-5.76, 0.0, 20.43], [-2.88, 1.66, 21.61], [-5.76, -3.33, 21.61], [-5.76, 1.71, 21.66], [-4.36, 4.14, 21.66], [-4.28, -0.85, 21.66], [-8.64, -3.28, 21.66], [-7.24, -0.85, 21.66], [-10.04, -0.85, 21.66], [-2.88, -1.65, 22.72], [-8.65, -1.66, 22.71], [-11.52, 0.0, 24.02], [-10.09, -2.43, 23.98], [-4.34, 2.5, 23.98], [-2.88, -0.01, 23.92], [-5.77, -0.0, 23.9], [-4.3, -2.46, 23.99], [-7.21, -2.51, 24.0], [-8.58, -0.0, 23.99], [-2.89, 1.67, 25.31], [-5.79, -3.34, 25.32], [-2.95, 3.18, 26.38], [-4.27, 0.7, 26.22], [-1.42, 0.85, 26.09], [-5.85, -1.7, 26.32], [-9.97, 0.76, 26.25], [-7.16, 0.97, 26.33], [-2.79, -1.61, 26.25], [-8.76, -1.74, 26.34], [-5.77, -0.01, 27.21], [-3.6, -2.07, 46.75], [-1.79, -0.41, 45.69], [-4.1, 1.84, 45.75], [-1.98, 1.67, 44.96], [-5.55, 2.97, 45.09], [-4.11, -0.89, 44.44], [-6.43, 1.35, 44.5], [-4.62, 3.0, 43.35], [-2.41, 0.99, 42.93], [-4.97, 0.26, 41.89], [-4.4, -2.49, 41.83], [-5.12, 2.4, 41.21], [-1.51, 1.15, 41.21], [-2.94, 2.32, 40.59], [-2.36, -0.45, 40.53], [-5.0, -1.22, 39.46], [-5.62, 1.7, 39.13], [-3.94, 3.43, 38.06], [-3.36, 0.66, 38.0], [-1.18, 0.58, 37.38], [-4.78, 1.83, 37.38], [-6.21, 2.99, 36.76], [-5.63, 0.22, 36.69], [-3.95, 1.95, 35.63], [-1.69, -0.12, 35.29], [-4.32, -0.89, 34.23], [-6.62, 1.33, 34.16], [-4.49, 1.23, 33.5], [-0.85, -0.01, 33.56], [-2.3, 1.16, 33.0], [-4.62, 3.37, 32.96], [-4.28, -2.28, 31.87], [-5.17, 0.92, 31.16], [-3.17, 2.49, 30.18], [-2.44, -0.32, 30.74], [-0.47, -0.28, 29.56], [-3.82, 0.7, 29.71], [-5.42, 1.56, 28.64], [-4.53, -1.05, 28.99], [-2.41, 0.43, 28.4], [-7.92, -4.56, 46.75], [-6.11, -2.9, 45.69], [-8.43, -0.66, 45.75], [-6.3, -0.82, 44.96], [-9.87, 0.47, 45.09], [-8.43, -3.38, 44.44], [-10.75, -1.15, 44.5], [-8.94, 0.5, 43.35], [-6.73, -1.5, 42.93], [-9.29, -2.24, 41.89], [-0.08, 0.01, 41.83], [-9.44, -0.09, 41.21], [-5.84, -1.34, 41.21], [-7.26, -0.18, 40.59], [-6.68, -2.95, 40.53], [-9.32, -3.71, 39.46], [-9.94, -0.8, 39.13], [-8.26, 0.94, 38.06], [-7.68, -1.83, 38.0], [-5.5, -1.92, 37.38], [-9.1, -0.67, 37.38], [-10.53, 0.49, 36.76], [-9.95, -2.27, 36.69], [-8.27, -0.55, 35.63], [-6.01, -2.62, 35.29], [-8.65, -3.38, 34.23], [-2.3, 3.83, 34.16], [-8.8, -1.24, 33.54], [-5.18, -2.48, 33.59], [-6.6, -1.31, 33.04], [-9.05, 0.94, 33.04], [-11.47, 0.02, 31.82], [-9.12, -2.36, 31.5], [-7.75, -0.04, 31.13], [-6.58, -2.57, 30.46], [-7.35, 1.8, 29.87], [-8.18, -1.55, 30.02], [-9.74, -0.54, 29.46], [-8.66, -3.08, 28.91], [-7.27, -0.49, 28.63]], "largest_force_eV_per_A": 0.064}, "notes_on_the_results": {"warnings": ["Ba₃MgNb₂O₉'s bare levels, and so the dipole, are those of its partly filled plane, and may be far from a real surface's. So may the line-up, where the crystals hardly bond.", "Alone, the slab of CaPtF₆ carries a field, by which its bare levels were moved 0.13 eV.", "The joined cell has next to no gap in r²SCAN, so the offsets depend on how the states there are filled.", "The joined cell has rearranged, moving an atom of F in CaPtF₆ by 1.4 Å, and another search could end elsewhere.", "Alone, the slab of CaPtF₆ has rearranged, moving an atom of F by 1.5 Å, much as in the joined cell. Its bare levels are that slab's, and the work is measured against it."]}, "run_times": ["structure search with the learned potential PET-MAD and D3 (170 atoms): 671 s on 16 vCPUs (AMD EPYC).", "r²SCAN+rVV10 potentials and edges of a bulk crystal in our DFT code, 2 runs (8 to 15 atoms): 8 to 10 s each on 16 vCPUs (AMD EPYC, Intel Xeon).", "HSE06 band edges of a bulk crystal in our DFT code, 2 runs (8 to 15 atoms): 7 to 10 s each on 16 vCPUs (AMD EPYC).", "r²SCAN+rVV10 relaxation of a slab in our DFT code, 3 runs (80 to 170 atoms): 78 to 1,210 s each on 16 vCPUs (AMD EPYC, Intel Xeon).", "r²SCAN+rVV10 single point of a slab in our DFT code, 3 runs (80 to 170 atoms): 27 to 250 s each on 16 vCPUs (AMD EPYC)."]}